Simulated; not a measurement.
{"series": "Reactions of MoO2Br2 in the gas: addition at Mo–O", "what_changes": "the other molecule", "about": "These values are gathered from the members' own records, and the series may have further members that aren't given here. A pair of members is compared in the methods that have both. The methods disagree on it if two put it in opposite orders, each by more than any stated margin, and it's otherwise too close to tell if one is within that margin. Signs are counted likewise. A percentage is null where the mean size is within the margin. Agreement between methods doesn't show that they're right.", "quantities": [{"quantity": "the reaction's enthalpy at 298 K, in kJ/mol", "methods_and_checks": ["Single points in def2-TZVPD in PySCF, on ωB97X-D3(BJ) structures (or in a few cases ωB97X-V's) that the learned potential OrbMol-v2 proposed, with harmonic thermal terms. Each is one reaction of free molecules in the gas, which was listed by rule, and the pair may react faster in another way. Against measurements on small molecules, ωB97M-V missed three of our five marks. Its reaction enthalpies are off by 7 kJ/mol on average (8%) in 27 cases with no transition metal, which passed, and by 20 (24%) in 14 with one, which missed. Its 16 rates of abstraction are off threefold on average, which passed. Its 12 other rates are off twentyfold, and their changes between like cases by 106%, which missed. The worst are its only two of transition metals: Ti(NMe2)4 with NH3 is ten million times too slow, for no known reason, and Fe(CO)4 with H2, which changes spin, 20,000 times too fast. Its 20 activation energies are off by 7 kJ/mol (42%), which missed. In that order CCSD(T), which lacks that Ti case, is off by 6%, 16%, elevenfold, eightfold and 21%. Four more cases have no calculated rate. Nearly all the rates are of silanes and germanes, and none is of Mo, W, Ru, Rh or Ir, nor of an exchange between centres, a silylation, an addition to an oxo or a transfer of O."], "members": [{"member": "MoO2Br2 + BCl3 → MoO(BCl2O)Br2Cl", "note": "Its own record has doubts.", "ωB97M-V": -36.2, "PW6B95-D3(BJ)": -49.3, "PBE0-D3(BJ)": -45.4, "r²SCAN-D4": -50.0}, {"member": "MoO2Br2 + BH3 → MoH(O)(BH2O)Br2", "note": "Its own record has doubts.", "ωB97M-V": -95.0, "PW6B95-D3(BJ)": -95.3, "PBE0-D3(BJ)": -96.9, "r²SCAN-D4": -87.1}, {"member": "MoO2Br2 + CH3OH → MoO(CH3O)(OH)Br2", "note": "Its own record has doubts.", "ωB97M-V": -28.7, "PW6B95-D3(BJ)": -29.5, "PBE0-D3(BJ)": -32.8, "r²SCAN-D4": -42.7}, {"member": "MoO2Br2 + H2 → MoH(O)(OH)Br2", "note": "Its own record has doubts.", "ωB97M-V": 38.7, "PW6B95-D3(BJ)": 48.1, "PBE0-D3(BJ)": 39.1, "r²SCAN-D4": 57.3}, {"member": "MoO2Br2 + H2O → MoO(OH)2Br2", "note": "Its own record has doubts.", "ωB97M-V": 2.1, "PW6B95-D3(BJ)": 3.3, "PBE0-D3(BJ)": 0.1, "r²SCAN-D4": -9.3}, {"member": "MoO2Br2 + H2S → MoO(OH)(SH)Br2", "note": "Its own record has doubts.", "ωB97M-V": 26.8, "PW6B95-D3(BJ)": 17.6, "PBE0-D3(BJ)": 12.6, "r²SCAN-D4": 15.3}, {"member": "MoO2Br2 + HBr → MoO(OH)Br3", "note": "Its own record has doubts.", "ωB97M-V": 8.8, "PW6B95-D3(BJ)": -0.7, "PBE0-D3(BJ)": -3.4, "r²SCAN-D4": -2.4}, {"member": "MoO2Br2 + HCOOH → MoO(HCOO)(OH)Br2", "note": "Its own record has doubts.", "ωB97M-V": 2.2, "PW6B95-D3(BJ)": 2.7, "PBE0-D3(BJ)": 5.5, "r²SCAN-D4": -7.8}, {"member": "MoO2Br2 + HCl → MoO(OH)Br2Cl", "note": "Its own record has doubts.", "ωB97M-V": 11.5, "PW6B95-D3(BJ)": 4.7, "PBE0-D3(BJ)": 1.8, "r²SCAN-D4": 0.2}, {"member": "MoO2Br2 + HF → MoO(OH)Br2F", "note": "Its own record has doubts.", "ωB97M-V": -10.5, "PW6B95-D3(BJ)": -8.3, "PBE0-D3(BJ)": -9.7, "r²SCAN-D4": -25.9}, {"member": "MoO2Br2 + HI → MoO(OH)Br2I", "note": "Its own record has doubts.", "ωB97M-V": 9.6, "PW6B95-D3(BJ)": -2.4, "PBE0-D3(BJ)": -4.9, "r²SCAN-D4": 1.0}, {"member": "MoO2Br2 + N2H4 → MoO(NH2NH)(OH)Br2", "note": "Its own record has doubts.", "ωB97M-V": -46.7, "PW6B95-D3(BJ)": -48.0, "PBE0-D3(BJ)": -51.9, "r²SCAN-D4": -50.3}, {"member": "MoO2Br2 + NH3 → MoO(NH2)(OH)Br2", "note": "Its own record has doubts.", "ωB97M-V": 23.7, "PW6B95-D3(BJ)": 23.8, "PBE0-D3(BJ)": 18.6, "r²SCAN-D4": 18.0}, {"member": "MoO2Br2 + Si2H6 → MoO(SiH3O)(SiH3)Br2", "note": "Its own record has doubts.", "ωB97M-V": -76.6, "PW6B95-D3(BJ)": -69.1, "PBE0-D3(BJ)": -60.9, "r²SCAN-D4": -44.4}, {"member": "MoO2Br2 + SiCl(CH3)3 → MoO(Si(CH3)3(O))Br2Cl", "note": "Its own record has doubts.", "ωB97M-V": -26.5, "PW6B95-D3(BJ)": -35.6, "PBE0-D3(BJ)": -33.1, "r²SCAN-D4": -33.7}, {"member": "MoO2Br2 + SiH2Cl2 → MoO(SiH2ClO)Br2Cl", "note": "Its own record has doubts.", "ωB97M-V": -13.9, "PW6B95-D3(BJ)": -25.2, "PBE0-D3(BJ)": -20.3, "r²SCAN-D4": -24.1}, {"member": "MoO2Br2 + SiH3N(CH3)2 → MoO(N(CH3)2)(SiH3O)Br2", "note": "Its own record has doubts.", "ωB97M-V": -82.3, "PW6B95-D3(BJ)": -87.1, "PBE0-D3(BJ)": -87.5, "r²SCAN-D4": -89.4}, {"member": "MoO2Br2 + SiH4 → MoH(O)(SiH3O)Br2", "note": "Its own record has doubts.", "ωB97M-V": -50.5, "PW6B95-D3(BJ)": -44.5, "PBE0-D3(BJ)": -45.6, "r²SCAN-D4": -35.3}, {"member": "MoO2Br2 + SiH4 → MoO(SiH3)(OH)Br2", "note": "Its own record has doubts.", "ωB97M-V": 27.2, "PW6B95-D3(BJ)": 31.1, "PBE0-D3(BJ)": 26.2, "r²SCAN-D4": 52.9}], "agreement": {"margin": 4.0, "all methods": {"on_each_member's_sign": {"agree": 14, "disagree": 2, "too_close_to_tell": 3}, "on_each_pair's_order": {"agree": 147, "disagree": 8, "too_close_to_tell": 16}}, "PW6B95-D3(BJ) against ωB97M-V": {"on_each_member's_sign": {"agree": 15, "disagree": 0, "too_close_to_tell": 4}, "on_each_pair's_order": {"agree": 153, "disagree": 3, "too_close_to_tell": 15}, "mean_difference": -2.49, "mean_absolute_difference_as_percent_of_the_mean_size": 17.7, "mean_absolute_difference_in_changes_between_members_as_percent_of_their_mean_size": 17.7}, "PBE0-D3(BJ) against ωB97M-V": {"on_each_member's_sign": {"agree": 14, "disagree": 1, "too_close_to_tell": 4}, "on_each_pair's_order": {"agree": 154, "disagree": 3, "too_close_to_tell": 14}, "mean_difference": -3.8, "mean_absolute_difference_as_percent_of_the_mean_size": 19.8, "mean_absolute_difference_in_changes_between_members_as_percent_of_their_mean_size": 17.6}, "r²SCAN-D4 against ωB97M-V": {"on_each_member's_sign": {"agree": 14, "disagree": 0, "too_close_to_tell": 5}, "on_each_pair's_order": {"agree": 153, "disagree": 4, "too_close_to_tell": 14}, "mean_difference": -2.18, "mean_absolute_difference_as_percent_of_the_mean_size": 39.0, "mean_absolute_difference_in_changes_between_members_as_percent_of_their_mean_size": 32.9}}}, {"quantity": "the enthalpy of the fastest path's highest saddle over the free reactants at 298 K, in kJ/mol", "methods_and_checks": ["Single points in def2-TZVPD in PySCF, on ωB97X-D3(BJ) structures (or in a few cases ωB97X-V's) that the learned potential OrbMol-v2 proposed, with harmonic thermal terms. Each is one reaction of free molecules in the gas, which was listed by rule, and the pair may react faster in another way. Against measurements on small molecules, ωB97M-V missed three of our five marks. Its reaction enthalpies are off by 7 kJ/mol on average (8%) in 27 cases with no transition metal, which passed, and by 20 (24%) in 14 with one, which missed. Its 16 rates of abstraction are off threefold on average, which passed. Its 12 other rates are off twentyfold, and their changes between like cases by 106%, which missed. The worst are its only two of transition metals: Ti(NMe2)4 with NH3 is ten million times too slow, for no known reason, and Fe(CO)4 with H2, which changes spin, 20,000 times too fast. Its 20 activation energies are off by 7 kJ/mol (42%), which missed. In that order CCSD(T), which lacks that Ti case, is off by 6%, 16%, elevenfold, eightfold and 21%. Four more cases have no calculated rate. Nearly all the rates are of silanes and germanes, and none is of Mo, W, Ru, Rh or Ir, nor of an exchange between centres, a silylation, an addition to an oxo or a transfer of O."], "members": [{"member": "MoO2Br2 + BCl3 → MoO(BCl2O)Br2Cl", "note": "Its own record has doubts.", "ωB97M-V": 9.8, "PW6B95-D3(BJ)": 5.9, "PBE0-D3(BJ)": 3.7, "r²SCAN-D4": 2.8}, {"member": "MoO2Br2 + BH3 → MoH(O)(BH2O)Br2", "note": "Its own record has doubts.", "ωB97M-V": -60.4, "PW6B95-D3(BJ)": -62.5, "PBE0-D3(BJ)": -65.9, "r²SCAN-D4": -59.0}, {"member": "MoO2Br2 + CH3OH → MoO(CH3O)(OH)Br2", "note": "Its own record has doubts.", "ωB97M-V": 68.9, "PW6B95-D3(BJ)": 64.3, "PBE0-D3(BJ)": 58.5, "r²SCAN-D4": 46.9}, {"member": "MoO2Br2 + H2 → MoH(O)(OH)Br2", "note": "Its own record has doubts.", "ωB97M-V": 175.6, "PW6B95-D3(BJ)": 175.5, "PBE0-D3(BJ)": 162.0, "r²SCAN-D4": 167.8}, {"member": "MoO2Br2 + H2O → MoO(OH)2Br2", "note": "Its own record has doubts.", "ωB97M-V": 76.9, "PW6B95-D3(BJ)": 74.4, "PBE0-D3(BJ)": 67.3, "r²SCAN-D4": 56.0}, {"member": "MoO2Br2 + H2S → MoO(OH)(SH)Br2", "note": "Its own record has doubts.", "ωB97M-V": 93.4, "PW6B95-D3(BJ)": 81.7, "PBE0-D3(BJ)": 70.0, "r²SCAN-D4": 67.1}, {"member": "MoO2Br2 + HBr → MoO(OH)Br3", "note": "Its own record has doubts.", "ωB97M-V": 60.0, "PW6B95-D3(BJ)": 51.8, "PBE0-D3(BJ)": 43.3, "r²SCAN-D4": 39.2}, {"member": "MoO2Br2 + HCOOH → MoO(HCOO)(OH)Br2", "note": "Its own record has doubts.", "ωB97M-V": 14.6, "PW6B95-D3(BJ)": 12.6, "PBE0-D3(BJ)": 8.8, "r²SCAN-D4": -1.5}, {"member": "MoO2Br2 + HCl → MoO(OH)Br2Cl", "note": "Its own record has doubts.", "ωB97M-V": 64.2, "PW6B95-D3(BJ)": 57.9, "PBE0-D3(BJ)": 49.9, "r²SCAN-D4": 44.1}, {"member": "MoO2Br2 + HF → MoO(OH)Br2F", "note": "Its own record has doubts.", "ωB97M-V": 56.7, "PW6B95-D3(BJ)": 55.4, "PBE0-D3(BJ)": 52.8, "r²SCAN-D4": 37.9}, {"member": "MoO2Br2 + HI → MoO(OH)Br2I", "note": "Its own record has doubts.", "ωB97M-V": 68.1, "PW6B95-D3(BJ)": 56.4, "PBE0-D3(BJ)": 47.4, "r²SCAN-D4": 45.9}, {"member": "MoO2Br2 + N2H4 → MoO(NH2NH)(OH)Br2", "note": "Its own record has doubts.", "ωB97M-V": 59.7, "PW6B95-D3(BJ)": 53.6, "PBE0-D3(BJ)": 46.1, "r²SCAN-D4": 38.7}, {"member": "MoO2Br2 + NH3 → MoO(NH2)(OH)Br2", "note": "Its own record has doubts.", "ωB97M-V": 98.8, "PW6B95-D3(BJ)": 96.4, "PBE0-D3(BJ)": 85.8, "r²SCAN-D4": 82.1}, {"member": "MoO2Br2 + Si2H6 → MoO(SiH3O)(SiH3)Br2", "note": "Its own record has doubts.", "ωB97M-V": 132.3, "PW6B95-D3(BJ)": 118.2, "PBE0-D3(BJ)": 124.1, "r²SCAN-D4": 135.9}, {"member": "MoO2Br2 + SiCl(CH3)3 → MoO(Si(CH3)3(O))Br2Cl", "note": "Its own record has doubts.", "ωB97M-V": 87.8, "PW6B95-D3(BJ)": 79.0, "PBE0-D3(BJ)": 82.3, "r²SCAN-D4": 81.3}, {"member": "MoO2Br2 + SiH2Cl2 → MoO(SiH2ClO)Br2Cl", "note": "Its own record has doubts.", "ωB97M-V": 77.3, "PW6B95-D3(BJ)": 63.2, "PBE0-D3(BJ)": 65.3, "r²SCAN-D4": 64.6}, {"member": "MoO2Br2 + SiH3N(CH3)2 → MoO(N(CH3)2)(SiH3O)Br2", "note": "Its own record has doubts.", "ωB97M-V": 15.8, "PW6B95-D3(BJ)": 8.4, "PBE0-D3(BJ)": 9.1, "r²SCAN-D4": 8.2}, {"member": "MoO2Br2 + SiH4 → MoH(O)(SiH3O)Br2", "note": "Its own record has doubts.", "ωB97M-V": 86.6, "PW6B95-D3(BJ)": 77.1, "PBE0-D3(BJ)": 74.1, "r²SCAN-D4": 78.5}, {"member": "MoO2Br2 + SiH4 → MoO(SiH3)(OH)Br2", "note": "Its own record has doubts.", "ωB97M-V": 174.9, "PW6B95-D3(BJ)": 167.1, "PBE0-D3(BJ)": 155.3, "r²SCAN-D4": 167.4}], "agreement": {"margin": 4.0, "all methods": {"on_each_member's_sign": {"agree": 17, "disagree": 0, "too_close_to_tell": 2}, "on_each_pair's_order": {"agree": 147, "disagree": 6, "too_close_to_tell": 18}}, "PW6B95-D3(BJ) against ωB97M-V": {"on_each_member's_sign": {"agree": 19, "disagree": 0}, "on_each_pair's_order": {"agree": 155, "disagree": 0, "too_close_to_tell": 16}, "mean_difference": -6.56, "mean_absolute_difference_as_percent_of_the_mean_size": 8.4, "mean_absolute_difference_in_changes_between_members_as_percent_of_their_mean_size": 8.4}, "PBE0-D3(BJ) against ωB97M-V": {"on_each_member's_sign": {"agree": 18, "disagree": 0, "too_close_to_tell": 1}, "on_each_pair's_order": {"agree": 154, "disagree": 3, "too_close_to_tell": 14}, "mean_difference": -11.6, "mean_absolute_difference_as_percent_of_the_mean_size": 14.9, "mean_absolute_difference_in_changes_between_members_as_percent_of_their_mean_size": 10.7}, "r²SCAN-D4 against ωB97M-V": {"on_each_member's_sign": {"agree": 17, "disagree": 0, "too_close_to_tell": 2}, "on_each_pair's_order": {"agree": 155, "disagree": 3, "too_close_to_tell": 13}, "mean_difference": -13.5, "mean_absolute_difference_as_percent_of_the_mean_size": 18.0, "mean_absolute_difference_in_changes_between_members_as_percent_of_their_mean_size": 16.1}}}]}